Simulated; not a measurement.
{"material": "amorphous Al₅₂Sc₂₇Mg₂₁ oxide", "family": "silicate, aluminate and oxynitride glasses", "design": {"Al": 52, "Mg": 21, "Sr": 0, "La": 0, "Y": 0, "Sc": 27, "Ta": 0, "Ti": 0, "nitrogen": 0}, "nominal_atomic_percent": {"Al": 21.71, "Sc": 11.27, "Mg": 8.77, "O": 58.25}, "method": "One small cell of this glass, which a learned potential quenched from the melt. r²SCAN in the DFT code relaxed the atoms without spin, in a cell whose volume the potential had set, and HSE06 was run on the result. A gap lies between a cell's highest filled and lowest empty levels at Γ, so tail and defect states count. The formation energy is from the elements' crystals and O₂ and N₂ molecules, with no correction. The quench is many orders of magnitude faster than any real melt's, and the glass has no hydrogen or pores, so a deposited film may be denser or lighter. This composition may crystallise or unmix when it is really melted.", "check_against_measurements": "None of these values has been checked against measurements.", "atoms_in_the_cell": {"Al": 17, "Mg": 7, "O": 46, "Sc": 9}, "shows_crystalline_order": false, "formation_energy_ev_per_atom": -3.222, "r2scan_gap_ev": 3.696, "hse06_gap_ev": 4.732, "relaxation": {"converged": true, "steps": 6, "energy_change_ev": -0.074, "largest_force_left_ev_per_angstrom": 0.034}, "structure_from_the_learned_potential": {"cubic_cell_side_angstrom": 9.72, "positions_angstrom": {"Al": [[9.576, 0.475, 8.967], [6.266, 1.249, 3.856], [8.235, 7.07, 9.164], [4.602, 9.532, 6.455], [3.315, 3.644, 1.156], [2.462, 8.411, 8.152], [7.654, 9.248, 1.416], [5.683, 1.9, 0.733], [4.078, 8.567, 3.379], [0.597, 3.231, 0.405], [2.892, 4.13, 6.208], [7.581, 4.047, 8.747], [4.604, 8.883, 0.339], [1.852, 0.209, 5.119], [8.866, 0.581, 4.139], [1.946, 6.731, 4.917], [5.638, 2.812, 6.613]], "Mg": [[9.386, 7.412, 3.11], [7.209, 0.239, 7.38], [7.667, 3.329, 2.301], [6.229, 6.24, 1.374], [1.558, 0.648, 2.04], [3.254, 6.613, 0.888], [3.754, 2.211, 3.754]], "O": [[8.673, 1.473, 7.827], [5.17, 9.526, 4.634], [9.352, 3.968, 8.806], [5.59, 7.375, 3.022], [3.512, 8.525, 1.683], [6.091, 0.126, 0.571], [5.818, 5.977, 5.589], [3.487, 9.651, 8.954], [2.37, 2.687, 2.335], [7.295, 9.462, 3.158], [5.364, 1.891, 2.459], [6.106, 8.372, 6.799], [0.935, 9.218, 7.921], [6.947, 3.061, 0.373], [8.205, 8.705, 8.515], [6.792, 4.918, 3.148], [3.699, 7.987, 6.96], [5.489, 1.19, 7.327], [7.173, 3.698, 7.002], [7.878, 2.046, 3.82], [3.043, 0.781, 6.348], [3.102, 4.047, 4.472], [1.276, 8.26, 5.486], [3.466, 7.116, 4.208], [5.445, 2.482, 4.918], [8.125, 9.494, 5.595], [4.179, 5.081, 1.776], [9.555, 3.643, 1.928], [2.126, 5.714, 6.367], [8.076, 7.466, 1.235], [0.261, 9.303, 3.178], [0.539, 1.403, 5.095], [1.262, 1.653, 9.585], [1.692, 3.243, 7.165], [2.154, 6.941, 9.064], [8.986, 0.495, 0.895], [9.327, 6.506, 7.868], [5.004, 7.229, 9.599], [4.171, 2.521, 0.099], [2.876, 0.311, 3.669], [2.011, 4.338, 0.188], [9.44, 4.12, 5.091], [8.383, 6.908, 4.857], [4.273, 3.756, 7.198], [7.052, 5.723, 9.118], [1.065, 6.066, 3.504]], "Sc": [[4.775, 5.545, 3.79], [9.534, 2.714, 6.56], [5.225, 6.755, 7.479], [7.615, 5.002, 5.03], [6.685, 8.021, 4.752], [1.209, 5.351, 8.221], [2.988, 1.844, 8.233], [1.026, 4.053, 3.512], [9.32, 8.141, 6.634]]}}, "structure_relaxed_by_dft": {"cubic_cell_side_angstrom": 9.72, "positions_angstrom": {"Al": [[9.584, 0.52, 8.968], [6.27, 1.252, 3.871], [8.22, 7.06, 9.158], [4.605, 9.555, 6.433], [3.327, 3.647, 1.161], [2.451, 8.431, 8.16], [7.651, 9.248, 1.406], [5.685, 1.897, 0.741], [4.073, 8.573, 3.377], [0.612, 3.247, 0.415], [2.858, 4.105, 6.2], [7.592, 4.025, 8.757], [4.6, 8.888, 0.33], [1.858, 0.2, 5.134], [8.868, 0.558, 4.124], [1.962, 6.735, 4.934], [5.629, 2.814, 6.612]], "Mg": [[9.401, 7.406, 3.118], [7.211, 0.24, 7.41], [7.685, 3.308, 2.331], [6.254, 6.232, 1.363], [1.578, 0.65, 2.064], [3.265, 6.604, 0.881], [3.759, 2.217, 3.751]], "O": [[8.662, 1.497, 7.826], [5.172, 9.537, 4.628], [9.358, 3.992, 8.84], [5.586, 7.363, 3.004], [3.521, 8.513, 1.676], [6.085, 0.125, 0.565], [5.811, 5.974, 5.576], [3.469, 9.664, 8.965], [2.381, 2.685, 2.328], [7.301, 9.466, 3.147], [5.382, 1.896, 2.465], [6.097, 8.371, 6.772], [0.923, 9.234, 7.915], [6.963, 3.043, 0.394], [8.202, 8.679, 8.487], [6.808, 4.908, 3.164], [3.685, 8.022, 6.953], [5.502, 1.186, 7.317], [7.152, 3.703, 7.015], [7.885, 2.038, 3.858], [3.046, 0.795, 6.349], [3.068, 4.038, 4.473], [1.268, 8.254, 5.494], [3.477, 7.12, 4.214], [5.44, 2.484, 4.921], [8.123, 9.48, 5.596], [4.209, 5.077, 1.771], [9.572, 3.622, 1.948], [2.137, 5.71, 6.388], [8.066, 7.469, 1.225], [0.267, 9.29, 3.159], [0.545, 1.384, 5.079], [1.266, 1.67, 9.579], [1.658, 3.221, 7.167], [2.14, 6.96, 9.072], [8.957, 0.515, 0.875], [9.327, 6.493, 7.873], [4.99, 7.243, 9.551], [4.176, 2.516, 0.097], [2.874, 0.302, 3.679], [2.027, 4.354, 0.189], [9.436, 4.128, 5.082], [8.381, 6.906, 4.851], [4.22, 3.685, 7.199], [7.064, 5.697, 9.161], [1.085, 6.07, 3.514]], "Sc": [[4.8, 5.57, 3.781], [9.526, 2.681, 6.504], [5.191, 6.79, 7.448], [7.62, 5.019, 5.036], [6.687, 8.026, 4.736], [1.202, 5.364, 8.228], [2.988, 1.861, 8.229], [1.033, 4.059, 3.526], [9.309, 8.134, 6.645]]}}, "run_times": ["a learned potential's quench at 7 K/ps in LAMMPS, 4 melts to a run, 4 runs (400 atoms): 3,688 to 4,239 s each on 4 vCPUs (AMD EPYC).", "a learned potential's quench of 6 small cells in LAMMPS (79 atoms): 273 s on 4 vCPUs (AMD EPYC).", "r²SCAN relaxation, 6 runs (79 atoms): 13 to 31 s each on 16 vCPUs (AMD EPYC, Intel Xeon).", "r²SCAN single point, 6 runs (79 atoms): 6 to 11 s each on 16 vCPUs (AMD EPYC, Intel Xeon).", "HSE06 single point, 6 runs (79 atoms): 11 to 28 s each on 16 vCPUs (AMD EPYC, Intel Xeon)."]}